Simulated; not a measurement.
{"formula": "PbZr3O8", "space_group": "I-42m", "property": "Raman spectrum", "method": {"name": "harmonic modes at Γ, from force constants, Born charges and Raman tensors by perturbation theory in r²SCAN, with Placzek's formula for a powder's areas at 532 nm and 300 K, off resonance", "program": "The DFT code, with our own scripts for the modes, their symmetries and their areas", "known_error": "In our tests on 40 insulators, half of 110 measured Raman lines were met within 1.4%, and nine in ten within 7%; the line of largest area was the one that is measured strongest in 8 of 10 crystals (whose spectra we took from memory), and no efficiency was set against a measured one."}, "notes": ["Strongest means of largest area. Widths aren't calculated, and a narrow line may stand taller.", "Only a few kinds of bond are examined in naming a mode's motion, so it may also stretch others.", "The vibrations are calculated without spin–orbit coupling, which can shift them with such heavy atoms.", "Stability away from Γ wasn't calculated.", "The remaining notes are on the crystal's structure and ground state.", "The gap in r²SCAN is typically 20 to 30% too narrow, by our tests."], "caution": "Some of these results are doubtful; see the notes after them.", "structure": {"cell": {"a": 5.143, "c": 10.653}, "sites": [["Pb", "2a", 0, 0, 0], ["Zr", "2b", 0, 0, 0.5], ["Zr", "4d", 0, 0.5, 0.25], ["O", "8i", 0.2284, 0.2284, 0.3429], ["O", "8i", 0.2474, 0.2474, 0.0982]], "relaxed_in": "r²SCAN", "starting_structure": "a guess, made by putting other elements into another crystal's structure, and relaxing or resizing it with learned potentials"}, "values": {"lines_allowed_by_symmetry": 22, "strongest_line_cm-1": 671, "strongest_line_percent_of_area": 30, "strongest_line_efficiency_1e-9_per_cm_per_sr": 890, "total_efficiency_1e-9_per_cm_per_sr": 2900, "lines": [{"frequency_cm-1": 49, "symmetry": "B2", "area_percent_of_strongest": null, "kinetic_energy_and_motion": "Pb 47%, Zr 29%, O 24%"}, {"frequency_cm-1": 73, "symmetry": "E", "area_percent_of_strongest": 2, "kinetic_energy_and_motion": "O 83%, Pb 15%"}, {"frequency_cm-1": 114, "symmetry": "B1", "area_percent_of_strongest": 10, "kinetic_energy_and_motion": "Zr 71%, O 29%"}, {"frequency_cm-1": 129, "symmetry": "E", "area_percent_of_strongest": "<1", "kinetic_energy_and_motion": "Zr 67%, Pb 24%"}, {"frequency_cm-1": 202, "symmetry": "A1", "area_percent_of_strongest": 11, "kinetic_energy_and_motion": "O 100%"}, {"frequency_cm-1": 211, "symmetry": "E", "area_percent_of_strongest": "<1", "kinetic_energy_and_motion": "Zr 72%, Pb 19%"}, {"frequency_cm-1": 240, "symmetry": "E", "area_percent_of_strongest": 2, "kinetic_energy_and_motion": "Zr 84%"}, {"frequency_cm-1": 251, "symmetry": "B2", "area_percent_of_strongest": 10, "kinetic_energy_and_motion": "Zr 62%, O 38%"}, {"frequency_cm-1": 270, "symmetry": "B2", "area_percent_of_strongest": 6, "kinetic_energy_and_motion": "O 47%, Zr 40%"}, {"frequency_cm-1": 281, "symmetry": "B1", "area_percent_of_strongest": 5, "kinetic_energy_and_motion": "O 71%, Zr 29%"}, {"frequency_cm-1": 312, "symmetry": "A1", "area_percent_of_strongest": 81, "kinetic_energy_and_motion": "O 100%"}, {"frequency_cm-1": 342, "symmetry": "B2", "area_percent_of_strongest": "<1", "kinetic_energy_and_motion": "O 81%, Zr 16%; stretches Zr–O"}, {"frequency_cm-1": 370, "symmetry": "E", "area_percent_of_strongest": 26, "kinetic_energy_and_motion": "O 97%"}, {"frequency_cm-1": 416, "symmetry": "E", "area_percent_of_strongest": "<1", "kinetic_energy_and_motion": "O 87%; stretches Zr–O"}, {"frequency_cm-1": 454, "symmetry": "E", "area_percent_of_strongest": 6, "kinetic_energy_and_motion": "O 91%; stretches Zr–O"}, {"frequency_cm-1": 486, "symmetry": "E", "area_percent_of_strongest": 11, "kinetic_energy_and_motion": "O 92%; stretches Zr–O"}, {"frequency_cm-1": 555, "symmetry": "B2", "area_percent_of_strongest": 3, "kinetic_energy_and_motion": "O 92%"}, {"frequency_cm-1": 560, "symmetry": "B1", "area_percent_of_strongest": 2, "kinetic_energy_and_motion": "O 99%; stretches Zr–O"}, {"frequency_cm-1": 601, "symmetry": "A1", "area_percent_of_strongest": 48, "kinetic_energy_and_motion": "O 100%"}, {"frequency_cm-1": 621, "symmetry": "B2", "area_percent_of_strongest": 4, "kinetic_energy_and_motion": "O 98%; stretches Pb–O and Zr–O"}, {"frequency_cm-1": 653, "symmetry": "E", "area_percent_of_strongest": 1, "kinetic_energy_and_motion": "O 98%"}, {"frequency_cm-1": 671, "symmetry": "A1", "area_percent_of_strongest": 100, "kinetic_energy_and_motion": "O 100%"}], "optical_modes_by_where_symmetry_allows_them": {"Raman": "4A1 + 3B1", "Raman and infrared": "6B2 + 9E", "neither Raman nor infrared": "2A2"}, "mean_electronic_permittivity": 5.5}, "ground_state": {"method": "r²SCAN", "program": "dft", "energy_above_hull_meV_per_atom": 45, "magnetic_order": "none"}, "notes_on_the_results": {"notes": ["Its lines under 50 cm⁻¹ aren't counted among the strongest, in the shares or in the efficiencies. They lie close to the laser's own line, and their areas go nearly as the inverse square of an unsure frequency. As calculated, and in percent of the strongest line above 50 cm⁻¹, the area is 1 at 49 cm⁻¹.", "The line at 312 cm⁻¹ is 81% as strong as the strongest, so a small error could make them change places.", "In the vibration at 671 cm⁻¹, with the largest move of an atom taken as 0.1 Å, the first-order changes of length include −0.01 to +0.09 Å for Zr–O (2.08 to 2.43 Å long, and changing most at 2.11) and −0.09 Å for Pb–O (2.08 Å long).", "For the three strongest lines above 50 cm⁻¹, the sites with at least 15% of the kinetic energy are: O2 (84%) and O1 (16%) in the A1 line at 671 cm⁻¹; O2 (50%) and O1 (50%) in the A1 line at 312 cm⁻¹; O2 (52%) and O1 (48%) in the A1 line at 601 cm⁻¹. An element's sites are numbered in the structure's order.", "With a least direct gap of only 2.71 eV in r²SCAN, the Raman strengths are rough, and in our test a gap of 1.2 eV gave ZnO the wrong strongest line. They grow fast as a gap narrows, so any error in the gap shows in them, and a laser of 2.33 eV that is near the real gap, or above it, gives other strengths, by resonance.", "Polar modes are given at their transverse frequencies, with only the Raman area that is scattered within about 15 cm⁻¹ of those. Their longitudinal and oblique waves scatter at other frequencies, up to 702 cm⁻¹, and are left out of the lines, the total and the shares."]}, "run_times": {"this_property": ["r²SCAN DFPT Γ-point phonons, permittivity and Born charges with their ground state (12 atoms, 147 k-points, further k-points of its own for the field's response): 35 s on 16 vCPUs (AMD EPYC).", "r²SCAN DFPT Raman tensors and χ⁽²⁾ with their ground state (12 atoms, 5×5×5 k-mesh, further k-points of its own for the field's response): 81 s on 16 vCPUs (AMD EPYC).", "Together these used 31 vCPU-minutes."]}}